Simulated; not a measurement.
{"series": "Adsorption of SiMe3(OEt) on TiN(111)", "what_changes": "how the surface is ended", "about": "These values are gathered from the members' own records, and the series may have further members that aren't given here. A pair of members is compared in the methods that have both. The methods disagree on it if two put it in opposite orders, each by more than any stated margin, and it's otherwise too close to tell if one is within that margin. Signs are counted likewise. A percentage is null where the mean size is within the margin. Agreement between methods doesn't show that they're right.", "quantities": [{"quantity": "adsorption energy, in eV", "methods_and_checks": ["Plane-wave PAW DFT, with one adsorbate in a periodic slab's cell. A learned potential proposed the poses, r²SCAN+rVV10 relaxed the best, and the other functionals took its lowest structure, which they relaxed again on metals and left as it was elsewhere, so another form may be lower in them. Each value is for the lowest structure found in which the adsorbate stays whole, counted from the clean slab and the free adsorbate, and is negative for binding. A member that reacted in every start, or in effect in its lowest structure, is missing. Reactions weren't searched for and no barrier was calculated, so a member with no remark on a lower product may be only metastable too. Members can also differ in their cell, as each one's coverage shows, and unlike surfaces in their slab's thickness and in how fully they're ended."], "members": [{"member": "TiN(111), with a full layer of NH in the places of the next N", "note": "1.1 per nm²; no bond to the surface; its class is unchecked against measurements", "r²SCAN+rVV10": -0.61, "rev-vdW-DF2": -0.53, "vdW-DF2": -0.56}, {"member": "TiN(111), with a full layer of O in the places of the next N", "note": "1.1 per nm²; O bonded to the surface's Ti at 2.00 Å, with 3 Ti–N bonds of the slab opened; its class is unchecked against measurements", "r²SCAN+rVV10": -1.0, "rev-vdW-DF2": -0.87, "vdW-DF2": -1.48}, {"member": "TiN(111), with a full layer of O in the places of the next N, and H on one O in three", "note": "1.1 per nm²; hydrogen-bonded; its class is unchecked against measurements", "r²SCAN+rVV10": -1.0, "rev-vdW-DF2": -0.92, "vdW-DF2": -0.89}], "agreement": {"margin": 0.05, "all methods": {"on_each_member's_sign": {"agree": 3, "disagree": 0}, "on_each_pair's_order": {"agree": 2, "disagree": 0, "too_close_to_tell": 1}}, "rev-vdW-DF2 against r²SCAN+rVV10": {"on_each_member's_sign": {"agree": 3, "disagree": 0}, "on_each_pair's_order": {"agree": 2, "disagree": 0, "too_close_to_tell": 1}, "mean_difference": 0.0967, "mean_absolute_difference_as_percent_of_the_mean_size": 11.1, "mean_absolute_difference_in_changes_between_members_as_percent_of_their_mean_size": 12.8}, "vdW-DF2 against r²SCAN+rVV10": {"on_each_member's_sign": {"agree": 3, "disagree": 0}, "on_each_pair's_order": {"agree": 2, "disagree": 0, "too_close_to_tell": 1}, "mean_difference": -0.107, "mean_absolute_difference_as_percent_of_the_mean_size": 24.5, "mean_absolute_difference_in_changes_between_members_as_percent_of_their_mean_size": 151.3}}}]}